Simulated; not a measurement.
{"property": "nucleation of a metal on a surface: a small cluster, flat against heaped", "metal": "Al", "atoms": 4, "substrate": "bare θ-TaN(0001), ending in Ta", "series": ["Al clusters on bare θ-TaN(0001), ending in Ta, by the number of atoms", "Clusters of 4 atoms on bare θ-TaN(0001), ending in Ta, by the metal", "Clusters of 4 Al atoms, by the substrate"], "slab": "The slab was cut from the bulk crystal, with 7 atomic layers, and Ta outermost on both sides. The lowest 3 are held at the bulk's places. Its cell has 84 atoms. θ-TaN has the structure of WC, and isn't the usual hexagonal phase, ε. Barrier films are mostly cubic or amorphous.", "method": "Plane-wave PAW DFT, with a dipole correction, a 3×3 k-mesh and 0.15 eV of Gaussian smearing, from which the energies are extrapolated to none. PBEsol (cutoff 510 eV) chose the structures. r²SCAN+rVV10 (510 eV) and RPBE (510 eV) relaxed those again wherever they give a value, with no wider search. All are on r²SCAN+rVV10's lattice. In the DFT code each final energy had a search for lower electronic states with collinear spins, which doesn't try every magnetic order. There is no spin–orbit, zero-point or thermal term, and no vibrations were calculated. The free atom is in each method's lowest state, which needn't be the real atom's.", "search": "The learned potentials PET-MAD-S v1.6.0 and PET-OMat-S v1.0.0 (with D3) and a third one relaxed 450 random, grown and altered starts, and any that split or came within 4.3 Å of its periodic image was dropped. PBEsol at 450 eV on a 2×2 k-mesh shifted off Γ began to relax 17 of their low structures, and went on with 10, of which 7 had the full settings. A potential also chose some of the relaxations' steps, but every structure here ends on DFT's own forces (at most 0.06 eV/Å, or 0.08 in the other relaxed methods).", "definitions": "A cluster is heaped if an atom sits on top of others, or stands over 1.2 Å above one and clearly further from the slab, so an upright one counts. Any other is called flat, and can be tilted, puckered or even three-dimensional. Either may be a saddle. One under which a bond of the slab has parted counts apart, as reacted. Reactions, alloying and defects weren't searched for. But for their difference, the energies are of the lower of flat and heaped, and a positive binding is a gain.", "known_errors": "This method missed our own marks against measurements. In r²SCAN+rVV10, dimers' binding on metals had a median error of 47% (0.09 eV; always guessing the measured median gives 34%), too strong in 6 of 14, with the right sign in 10 of 11 changes over 0.1 eV. Lone atoms' binding, nearly all on metals, had a median error of 26% (0.53 eV; always guessing the measured median gives 15%), too strong in 21 of 26, with the right sign in 48 of 62 changes over 0.1 eV. Whether the flat cluster of six is the lower gave the observed wetting in 50 of 59 pairs, and wrongly said 'wets' in 9 and 'does not wet' in 0, while guessing that metals alone are wetted gets 50. No nitride, silica or passivated face was among these. A search of twice the effort from another seed, on 25 random pairs of this sort, ended over 0.1 eV lower for 8 of 129 structures and as much higher for 1 (by at most 1.2 eV, or 11% of that one's binding against free atoms). It found 6 forms that the first hadn't, and missed 3. With a denser mesh (and a metal one layer thicker) or a wider sheet, the binding per atom of 12 clusters of four against free atoms moved by at most 0.09 eV (2%). Heaped less flat moved by at most 0.11 eV (10% of its mean size), but for one case whose new search missed the lowest heap, by 2.0 eV.", "doubts": ["Some of these results are doubtful; see the notes after them."], "energies_eV": {"heaped less flat, for the whole cluster (positive if flat is lower)": {"PBEsol": 1.65, "r²SCAN+rVV10": 1.6, "RPBE": 1.31}, "binding per atom, against lone adatoms": {"PBEsol": 0.41, "r²SCAN+rVV10": 0.32, "RPBE": 0.33}, "binding of the last atom, against a lone adatom": {"PBEsol": 0.42, "r²SCAN+rVV10": 0.36, "RPBE": 0.33}, "energy per atom over the bulk metal": {"PBEsol": -0.68, "r²SCAN+rVV10": -0.76, "RPBE": -0.63}, "binding per atom, against free atoms": {"PBEsol": 4.49, "r²SCAN+rVV10": 4.5, "RPBE": 3.79}, "binding against two clusters, of 2 and 2 atoms": {"PBEsol": 0.97, "r²SCAN+rVV10": 1.01, "RPBE": 0.8}}, "agreement_on_the_sign": {"heaped less flat, for the whole cluster (positive if flat is lower)": "all 3 methods agree", "binding per atom, against lone adatoms": "all 3 methods agree"}, "structures_in_PBEsol": {"surface_cell_ang": [[10.15, 0.0], [-5.07, 8.79]], "flat": {"shape": "planar", "raised_atoms": 0, "distances_between_neighbours_ang": [2.53, 2.6, 2.7, 2.94, 2.95], "each_atom's_nearest_in_the_slab_ang": ["Ta 2.65, Ta 2.69, Ta 2.94", "Ta 2.70, Ta 2.77, Ta 2.80", "Ta 2.67, Ta 2.81", "Ta 2.65, Ta 2.78"], "heights_over_the_clean_slab's_highest_atom_but_H_ang": [2.12, 2.16, 2.3, 2.22], "largest_move_of_a_slab_atom_but_H_ang": 0.07, "bader_charge_e": 0.26, "atoms'_Hirshfeld_moments_muB": [0.0, 0.0, 0.0, 0.0], "moment_of_the_cell_muB": 0.0, "work_function_eV": 4.34, "binding_within_the_cluster_lifted_off_and_frozen_eV": 6.65, "binding_of_that_frozen_cluster_to_the_slab_eV": 11.29, "distance_to_its_periodic_image_ang": 5.9, "atoms_from_its_middle_ang": ["Al -2.21 -0.61 -0.08", "Al 2.19 0.45 -0.04", "Al 0.20 -1.38 0.10", "Al -0.18 1.54 0.02"], "nearest_slab_atoms_ang": ["Ta -1.10 0.54 -2.25", "Ta -3.69 -0.95 -2.25", "Ta 1.45 -0.95 -2.22", "Ta 1.45 2.04 -2.18", "Ta 3.98 0.54 -2.19", "Ta -1.15 -2.42 -2.14", "Ta -1.11 3.47 -2.19"]}, "heaped": {"shape": "three-dimensional", "raised_atoms": 1, "distances_between_neighbours_ang": [2.54, 2.54, 2.54, 2.91, 2.91, 2.91], "each_atom's_nearest_in_the_slab_ang": ["Ta 4.11", "Ta 2.64, Ta 2.78", "Ta 2.64, Ta 2.78", "Ta 2.64, Ta 2.78"], "heights_over_the_clean_slab's_highest_atom_but_H_ang": [4.13, 2.23, 2.23, 2.23], "largest_move_of_a_slab_atom_but_H_ang": 0.06, "bader_charge_e": 0.49, "atoms'_Hirshfeld_moments_muB": [0.0, 0.0, 0.0, 0.0], "moment_of_the_cell_muB": 0.0, "work_function_eV": 4.57, "binding_within_the_cluster_lifted_off_and_frozen_eV": 6.54, "binding_of_that_frozen_cluster_to_the_slab_eV": 9.76, "distance_to_its_periodic_image_ang": 7.3, "atoms_from_its_middle_ang": ["Al 0.00 0.00 1.43", "Al -0.26 1.66 -0.47", "Al 1.57 -0.61 -0.48", "Al -1.31 -1.05 -0.47"], "nearest_slab_atoms_ang": ["Ta 2.57 -1.49 -2.75", "Ta -2.57 -1.48 -2.75", "Ta 0.01 2.97 -2.75", "Ta 0.00 0.00 -2.69", "Ta -2.53 1.46 -2.66", "Ta 2.53 1.46 -2.66", "Ta 0.00 -2.92 -2.66"]}}, "lone_adatom": {"binding_against_the_free_atom_eV": {"PBEsol": 4.08, "r²SCAN+rVV10": 4.18, "RPBE": 3.45}, "in_PBEsol": {"each_atom's_nearest_in_the_slab_ang": ["Ta 2.69, Ta 2.69, Ta 2.69"], "heights_over_the_clean_slab's_highest_atom_but_H_ang": [2.05], "largest_move_of_a_slab_atom_but_H_ang": 0.05, "bader_charge_e": 0.05, "atoms'_Hirshfeld_moments_muB": [0.0], "moment_of_the_cell_muB": 0.0, "work_function_eV": 4.64}}, "free_atom's_unpaired_electrons": {"PBEsol": 1.0, "r²SCAN+rVV10": 1.0, "RPBE": 1.0}, "bulk_metal_cohesive_energy_eV": {"PBEsol": 3.81, "r²SCAN+rVV10": 3.74, "RPBE": 3.16}, "clean_slab_in_PBEsol": {"work_function_eV": 5.13}, "other_runs": "Those of the lone adatom, the clean slab and the other references are in this pair's record of two atoms, and each smaller cluster's in its own.", "notes_on_the_results": {"doubts": ["With 4 Al a learned potential gave a lower structure that came too near its periodic image, such as an endless chain, so a larger cell may hold a lower and longer shape.", "The program questioned the state or energy of the flat cluster of 3 in r²SCAN+rVV10 (unconfirmed_state), the heaped cluster of 3 in r²SCAN+rVV10 (unconfirmed_state) and the clean slab in r²SCAN+rVV10 (lower_energy_magnetic_state, unconfirmed_state).", "The clean slab is magnetic in r²SCAN+rVV10, which may be an artefact, and the energies there include whatever of that magnetism the metal quenches."]}, "run_times": ["relaxations with a learned potential, and not DFT, 5 runs (88 atoms): 1 to 15 s each on one shared H100.", "search for a cluster's structures on the learned potential PET-MAD-S v1.6.0 (88 atoms): 486 s on 8 vCPUs (AMD EPYC).", "search for a cluster's structures on the learned potential PET-OMat-S v1.0.0 (88 atoms): 524 s on 8 vCPUs (AMD EPYC).", "PBEsol points of a first look at a cluster, in the DFT code, 8 runs (88 atoms): 70 to 146 s each on 8 vCPUs (AMD EPYC, Intel Xeon).", "PBEsol points of a first look at a cluster (first steps chosen on PET-OMat-S v1.0.0, corrected to them), in the DFT code, 4 runs (88 atoms): 87 to 125 s each on 8 vCPUs (AMD EPYC, Intel Xeon).", "PBEsol points of a first look at a cluster (first steps chosen on PET-MAD-S v1.6.0, corrected to them), in the DFT code, 5 runs (88 atoms): 81 to 104 s each on 8 vCPUs (AMD EPYC, Intel Xeon).", "PBEsol points that relax a cluster (first steps chosen on PET-MAD-S v1.6.0, corrected to them), in the DFT code (88 atoms): 203 s on 8 vCPUs (Intel Xeon).", "PBEsol points that relax a cluster (first steps chosen on PET-OMat-S v1.0.0, corrected to them), in the DFT code, 2 runs (88 atoms): 147 to 446 s each on 8 vCPUs (Intel Xeon).", "PBEsol points that relax a cluster, with the search for lower states (first steps chosen on PET-OMat-S v1.0.0, corrected to them), in the DFT code, 2 runs (88 atoms): 761 to 1,716 s each on 16 vCPUs (Intel Xeon).", "PBEsol points that relax a cluster, with the search for lower states (first steps chosen on PET-MAD-S v1.6.0, corrected to them), in the DFT code (88 atoms): 611 s on 16 vCPUs (AMD EPYC).", "PBEsol points that relax a cluster, with the search for lower states, in the DFT code, 4 runs (88 atoms): 545 to 1,857 s each on 16 vCPUs (AMD EPYC, Intel Xeon, Intel Xeon 6975P-C).", "r²SCAN+rVV10 points that relax a cluster, with the search for lower states (first steps chosen on PET-OMat-S v1.0.0, corrected to them), in the DFT code, 2 runs (88 atoms): 6,676 to 11,868 s each on 16 vCPUs (AMD EPYC 9755, Intel Xeon).", "RPBE points that relax a cluster, with the search for lower states (first steps chosen on PET-OMat-S v1.0.0, corrected to them), in the DFT code, 2 runs (88 atoms): 686 to 782 s each on 16 vCPUs (AMD EPYC).", "PBEsol single points of a cluster lifted off its slab, with the search for lower states, in the DFT code, 2 runs (4 atoms): 51 to 56 s each on 8 vCPUs (AMD EPYC 9755, Intel Xeon)."]}